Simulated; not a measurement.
{"property": "cleavage with guests", "host": "Rh", "host_structure": "fcc", "plane": "(1 1 1)", "guest": "Hf on Rh sites", "coverage": "4.0 per nm², which is 1 in 4 of the plane's own cells", "series": ["The cleavage of fcc Rh on (1 1 1), with guests on Rh sites, 1 in 4 cells", "The cleavage of fcc Rh on (1 1 1), with Hf on Rh sites"], "definition": "The guests lie in an ordered sheet at the cut. The work of separation is the energy to part the crystal at a cut, per unit area, and so is the sum of the two new faces' energies. The rigid one moves the two sides apart with no atom relaxed, and the traction is its slope with the opening. The relaxed work's change for each guest is the guest's energy on the new face less that in the crystal, which is the segregation energy in Rice and Wang's theory of embrittlement. A negative one weakens the crystal. The number of guests is fixed, as in a fast fracture, and every cell is neutral. The relaxed work takes them from their lowest form in the crystal to their lowest on a face, and the rigid one parts the crystal as it has relaxed around them. The rigid values are those of one cut. The cut one layer further along, or one that leaves the guests on the other half, can be weaker. Other defects of the same atoms in the crystal, such as an interstitial guest beside a vacancy, weren't searched, and may be lower. The z axis is the plane's normal, so a slab's upper face is (1 1 1).", "method": "r²SCAN in VASP 6.6.1 (a patched build), on 28 sites that are 15.4 Å thick, in a cell of 5.37 × 5.37 Å at 60°, with about 12.5 Å of vacuum once they're apart. The learned potential PET-MAD ranked the plane's cuts, of which r²SCAN's lowest was taken, and searched the clean faces for a reconstruction in this cell. It then relaxed the guest from the faces' outermost Rh sites, and from each sort of Rh site in the crystal, in 22 relaxations. r²SCAN relaxed the lowest forms, and every value and structure here is DFT's. In the crystal the plane's lattice and the cell's lean were held, and its height relaxed on the coarser mesh, so the traction at no opening isn't quite zero. Moments were tried with the guest in the crystal and on a face. In the guest's relaxations, the host's own atoms were given moments only on a face whose clean form has some. Proposed forms in which a layer peels off, or a whole dense plane of a clean face slides onto other sites, were left out, since in a metastable crystal they begin another phase. The slab's middle, with 4 of its atoms, was held as in the crystal. The rest was relaxed on 25 k-points, and the energy is on 75 k-points, with Methfessel–Paxton smearing of 0.16 eV and, where its faces differ, a dipole correction. A relaxation had that only if the slab has a gap and its two vacuum levels differ by over 1 eV. The closed cell has the same points in the plane, and its cut was opened by lengthening its third vector, with fewer points along that as it opens, which can move the curve's tail by up to 3% of the work. All values are from plane waves to 600 eV and the PAW datasets Rh_sv_GW and Hf_sv_GW. Stresses were corrected for the basis's Pulay stress. Moments, parallel on each face, were tried on any d elements among the atoms that lose bonds. A magnetic state is given if it's over 4 meV lower, so where moments are just setting in, a traction can be too high by a few per cent of the peak. PBEsol, RPBE and r²SCAN+rVV10 repeated the key energies, and the traction at r²SCAN's peak, as single points on its structures, strained to their own lattices, but for r²SCAN+rVV10, which is on r²SCAN's. The other functionals had the starting moments of r²SCAN's magnetic states, and tried no others. Bader's charges are from critic2. Neighbours are listed out to 3.28 Å, or to 1.22 times the nearest one's distance if that is more, and gaps are those on the k-mesh. There is no spin–orbit coupling, zero-point motion or temperature.", "known_errors": "On the cases calculated so far, the main method missed its check against published measurements, most of them taken from abstracts or at second hand: against solutes' measured enthalpies of segregation to elements' surfaces, the sign was right in 63 of 69. The size was off by 85% (0.33 eV) at the median of 30, and typically 1.7 times the measured one, and the order was right in 87% of the pairs whose measurements differ by over 30%. In a few tests, a finer k-mesh, a thicker slab or single points in a second code, our DFT code, moved a guest's change in the relaxed work by about 0.01 eV, or under 1% of its cell's work. A harder search of 9 random cases moved none by over 0.01 eV. Those forms are included, but a face, or a guest on a site, may have a lower one too. The changes in the rigid work and the traction depend far more on the guest's form, and on how it lies to the cut: with N in AlN, two equally low forms give the first as 0.0 and −1.0 eV. ", "doubts": ["Some of these results are doubtful; see the notes after them."], "change_in_the_relaxed_work_eV_per_guest": {"r2SCAN": 0.1, "PBEsol": -0.05, "RPBE": 0.14, "r2SCAN+rVV10": 0.06}, "agreement_on_that_change": "The methods disagree on the sign. They span 0.19 eV, or 217% of their mean size.", "change_in_the_relaxed_work_percent": {"r2SCAN": 1.4, "PBEsol": -0.7, "RPBE": 2.4, "r2SCAN+rVV10": 0.7}, "change_in_the_rigid_work_eV_per_guest": {"r2SCAN": 0.18, "PBEsol": 0.05, "RPBE": 0.21, "r2SCAN+rVV10": 0.14}, "change_in_the_peak_traction_percent": {"r2SCAN": -2.2, "PBEsol": -4.7, "RPBE": -2.9, "r2SCAN+rVV10": -2.5}, "agreement_on_the_traction's_change": "The methods agree on the sign. They span 2.5 percentage points, or 81% of their mean size.", "relaxed_work_of_separation_J_per_m2": {"with_guests": {"r2SCAN": 4.61, "PBEsol": 4.87, "RPBE": 3.74, "r2SCAN+rVV10": 5.36}, "clean": {"r2SCAN": 4.54, "PBEsol": 4.91, "RPBE": 3.65, "r2SCAN+rVV10": 5.32}}, "peak_traction_GPa": {"with_guests": {"r2SCAN": 33.8, "PBEsol": 36.1, "RPBE": 28.9, "r2SCAN+rVV10": 36.1}, "clean": {"r2SCAN": 34.5, "PBEsol": 37.8, "RPBE": 29.8, "r2SCAN+rVV10": 37.1}}, "cut": {"bonds_broken_in_the_cell": "12 Rh–Rh of 2.69 Å", "outermost_atoms": "4 Rh on both faces", "gap_between_its_atomic_planes_ang": 2.19}, "perfect_crystal_r2SCAN": {"space_group": "Fm-3m (225)", "conventional_cell_to_which_the_indices_refer": {"a_ang": 3.8}, "atoms": [{"element": "Rh", "neighbours_ang": "12 Rh at 2.687", "bader_charge_e": 0.0}]}, "guest_in_the_crystal_r2SCAN": {"distance_from_the_cut's_middle_ang": 1.12, "neighbours_ang": "6 Rh at 2.687, 6 Rh at 2.738", "bader_charge_e": 1.74, "expansion_along_the_normal_on_the_coarser_mesh_ang": 0.14, "that_on_the_finer_mesh_estimated_from_its_remaining_stress_ang": 0.11, "starts_on_the_coarser_mesh": [{"start": "one of the search's", "ended": "as the one given"}], "structure": {"cell_ang": [[5.374, 0.0, 0.0], [2.687, 4.654, 0.0], [-2.687, -1.551, 15.496]], "atoms_ang": ["Rh 1.344 0.776 1.096", "Rh 2.686 1.551 3.330", "Rh 4.031 2.327 5.544", "Rh 5.371 3.101 7.740", "Rh 6.718 3.879 9.882", "Rh 8.051 4.648 12.142", "Rh 2.676 3.109 1.140", "Rh 4.031 3.880 3.330", "Rh 5.371 4.656 5.543", "Rh 6.718 5.434 7.740", "Rh 8.060 6.207 9.952", "Rh 9.405 6.994 12.142", "Rh 10.749 7.757 14.389", "Rh 4.031 0.763 1.140", "Rh 5.376 1.551 3.330", "Rh 6.718 2.323 5.543", "Rh 8.065 3.101 7.740", "Rh 9.405 3.877 9.952", "Rh 10.759 4.648 12.142", "Rh 12.092 5.430 14.389", "Rh 5.385 3.109 1.140", "Rh 6.718 3.879 3.401", "Rh 8.065 4.656 5.543", "Rh 9.405 5.430 7.738", "Rh 10.750 6.207 9.952", "Rh 12.092 6.981 12.186", "Rh 13.436 7.757 14.389", "Hf 9.405 5.430 14.389"]}}, "guest_on_a_face_r2SCAN": {"face": "upper", "height_over_the_host's_outermost_atom_ang": 0.13, "neighbours_ang": "6 Rh at 2.690, 3 Rh at 2.780", "bader_charge_e": 1.66, "work_function_eV": {"upper_face": 4.77, "lower_face": 5.14}, "starts_on_the_coarser_mesh": [{"start": "one of the search's", "ended": "as the one given"}], "structure": {"cell_ang": [[5.374, 0.0, 0.0], [2.687, 4.654, 0.0], [0.0, 0.0, 25.7]], "atoms_ang": ["Rh 1.344 0.775 6.287", "Rh 2.689 1.552 8.440", "Rh 4.031 2.326 10.630", "Rh 5.375 3.102 12.832", "Rh 6.718 3.878 14.980", "Rh 8.066 4.656 17.230", "Rh 2.687 3.102 6.297", "Rh 4.031 3.876 8.440", "Rh 5.374 4.654 10.617", "Rh 6.718 5.429 12.832", "Rh 8.060 6.206 15.052", "Rh 9.405 6.975 17.230", "Rh 10.763 7.748 19.411", "Rh 4.031 0.775 6.297", "Rh 5.373 1.552 8.440", "Rh 6.718 2.326 10.617", "Rh 8.062 3.102 12.832", "Rh 9.405 3.876 15.052", "Rh 10.744 4.656 17.230", "Rh 12.093 5.445 19.411", "Rh 5.375 3.102 6.297", "Rh 6.718 3.878 8.445", "Rh 8.062 4.654 10.617", "Rh 9.405 5.429 12.832", "Rh 10.750 6.206 15.052", "Rh 12.093 6.981 17.282", "Rh 13.422 7.748 19.411", "Hf 9.405 5.429 19.541"]}}, "clean_slab_r2SCAN": {"work_function_eV": 5.12, "largest_move_from_the_crystal's_sites_ang": 0.05}, "rigid_opening_with_guests_r2SCAN": {"columns": ["opening_ang", "energy_J_per_m2", "traction_GPa", "largest_moment_muB"], "rows": ["0 | 0.0 | 0.34 | –", "0.25 | 0.417 | 28.0 | –", "0.45 | 1.049 | 33.6 | –", "0.5 | 1.218 | 33.8 | –", "0.65 | 1.716 | 32.5 | –", "0.9 | 2.467 | 27.3 | –", "1.4 | 3.542 | 16.1 | –", "2.2 | 4.335 | 5.49 | 0.51", "apart | 4.706 | – | 0.5"]}, "rigid_opening_clean_r2SCAN": {"columns": ["opening_ang", "energy_J_per_m2", "traction_GPa"], "rows": ["0 | 0.0 | 0.17", "0.25 | 0.437 | 29.2", "0.45 | 1.093 | 34.5", "0.65 | 1.77 | 32.6", "0.9 | 2.513 | 26.8", "1.4 | 3.545 | 15.1", "2.2 | 4.276 | 4.88", "apart | 4.594 | –"]}, "notes_on_the_results": {"doubts": ["From either of two starts, a single point for PBEsol's value kept under half the moments of the state that it repeats, so it may be another magnetic state's.", "From either of two starts, a single point for RPBE's value kept under half the moments of the state that it repeats, so it may be another magnetic state's.", "r²SCAN gave the host's atoms at the faces moments of up to 0.5 μB, though the crystal isn't a magnet. It tends to overstate metals' magnetism."]}, "run_times": ["r²SCAN relaxation of the crystal, in VASP (1 atoms): 168 s on 16 vCPUs (AMD EPYC).", "a search of cuts and their faces on the learned potential PET-MAD (7 atoms): 60 s on 16 vCPUs (Intel Xeon).", "r²SCAN relaxation of a slab, in VASP (7 atoms): 399 s on 16 vCPUs (AMD EPYC).", "r²SCAN trial of moments, in VASP (7 atoms): 632 s on 16 vCPUs (AMD EPYC).", "r²SCAN relaxation of a slab, from a shake, in VASP (7 atoms): 745 s on 16 vCPUs (AMD EPYC).", "a search of faces in a wider cell on the learned potential PET-MAD (28 atoms): 215 s on 16 vCPUs (AMD EPYC).", "r²SCAN relaxation of a slab, in VASP, 2 runs (28 atoms): 482 to 3,345 s each on 32 vCPUs (AMD EPYC).", "r²SCAN trial of moments, in VASP, 3 runs (28 atoms): 1,344 to 1,814 s each on 32 vCPUs (AMD EPYC, Intel Xeon).", "r²SCAN relaxation of a slab, from a shake, in VASP (28 atoms): 6,677 s on 32 vCPUs (AMD EPYC).", "a search of a guest's sites on the learned potential PET-MAD (28 atoms): 99 s on 16 vCPUs (AMD EPYC).", "r²SCAN single point of the closed cell, in VASP, 3 runs (28 atoms): 384 to 1,884 s each on 32 vCPUs (AMD EPYC, Intel Xeon).", "r²SCAN single point of a slab, in VASP, 4 runs (28 atoms): 1,616 to 4,242 s each on 32 vCPUs (AMD EPYC, Intel Xeon).", "r²SCAN single point of a partly opened cut, in VASP, 13 runs (28 atoms): 842 to 5,869 s each on 32 vCPUs (AMD EPYC).", "PBEsol relaxation of the crystal, in VASP (1 atoms): 27 s on 16 vCPUs (AMD EPYC).", "PBEsol single point of the closed cell, in VASP, 2 runs (28 atoms): 501 to 728 s each on 32 vCPUs (AMD EPYC, Intel Xeon).", "PBEsol single point of a slab, in VASP, 5 runs (28 atoms): 475 to 5,009 s each on 32 vCPUs (AMD EPYC, Intel Xeon).", "PBEsol single point of a partly opened cut, in VASP, 2 runs (28 atoms): 564 to 785 s each on 32 vCPUs (AMD EPYC, Intel Xeon).", "RPBE relaxation of the crystal, in VASP (1 atoms): 35 s on 16 vCPUs (AMD EPYC).", "RPBE single point of the closed cell, in VASP, 2 runs (28 atoms): 401 to 791 s each on 32 vCPUs (AMD EPYC).", "RPBE single point of a slab, in VASP, 5 runs (28 atoms): 646 to 4,895 s each on 32 vCPUs (AMD EPYC, Intel Xeon).", "RPBE single point of a partly opened cut, in VASP, 2 runs (28 atoms): 758 to 906 s each on 32 vCPUs (AMD EPYC).", "r²SCAN+rVV10 single point of the closed cell, in VASP, 2 runs (28 atoms): 573 to 3,066 s each on 32 vCPUs (AMD EPYC).", "r²SCAN+rVV10 single point of a slab, in VASP, 4 runs (28 atoms): 882 to 3,015 s each on 32 vCPUs (AMD EPYC, Intel Xeon).", "r²SCAN+rVV10 single point of a partly opened cut, in VASP, 2 runs (28 atoms): 1,178 to 1,622 s each on 32 vCPUs (AMD EPYC).", "r²SCAN relaxation of the crystal with its guest, in VASP (28 atoms): 2,489 s on 32 vCPUs (AMD EPYC)."]}